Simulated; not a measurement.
{"formula": "Y3S4", "space_group": "I4/mmm", "property": "orbital make-up of the electronic states", "method": {"name": "r²SCAN, with Löwdin's projections of the states", "program": "our DFT code", "known_error": "In our tests on 61 crystals, our DFT code and VASP agreed within 0.05 eV on a centre and 1 point on a share nine times in ten, but another choice of orbitals often changes a share by 10 to 60% of itself, and typically moves a centre by 0.1 eV, or by 0.3 for an early metal's d and 0.7 for a metal's p."}, "notes": ["Our DFT code projects the states on free atoms' orbitals, made orthogonal by Löwdin's method, and our own script averages over energy, so counts and shares are approximate.", "A shell's centre is the mean energy of the middle 80% of its filled states, over all its element's atoms, and its marks are the means around their 10% and 90% points. Its count includes its share of the bonds, so a formally empty shell has one too.", "Energies are from the Fermi level, and states are counted down to −17 eV. A shell may have gaps between its marks, so its centre is a mean and needn't be a level. Weight in a distant band can pull a mark far out, and the centre too.", "Densities of states are of both spins, and are converged to about 5%, except beside narrow peaks and in dips. Those at the Fermi level are averaged over about 0.1 eV, so beside a steep edge they take in its tail.", "The rest of the states lies in shells that aren't named, such as most elements' outer s, or in no orbital, as between the atoms. Most metals' empty p shells aren't projected on, so their neighbours' counts and shares take in part of that weight.", "The d shell of Y is wide enough to take in part of the neighbours' states, so its weight in the filled states and at the Fermi level can be too high."], "caution": "The crystal's structure or ground state is in some doubt; see the notes after the results.", "values": {"filled_shells": {"Y 4d": {"electrons_per_atom": 1.9, "centre_eV": null, "lower_mark_eV": null, "upper_mark_eV": -0.8}, "S 3p": {"electrons_per_atom": 4.7, "centre_eV": -4.29, "lower_mark_eV": -5.6, "upper_mark_eV": -2.7}}, "states_at_the_fermi_level_per_eV_per_atom": 0.23, "mean_states_per_eV_per_atom_in_ranges_from_the_fermi_level": {"−1.5 to 0 eV": 0.095, "−0.3 to 0 eV": 0.2, "0 to 0.3 eV": 0.29, "0 to 1.5 eV": 0.33}, "shares_at_the_fermi_level_percent": {"Y 4d": 84, "S 3p": 11, "the rest": 5}, "states_at_the_fermi_level_per_eV_per_atom_of_its_element": {"Y 4d": 0.46, "S 3p": 0.043}}, "structure": {"cell": {"a": 5.504, "c": 10.952}, "sites": [["Y", "2a", 0, 0, 0], ["Y", "4d", 0, 0.5, 0.25], ["S", "4c", 0, 0.5, 0], ["S", "4e", 0, 0, 0.249]], "relaxed_in": "r²SCAN", "starting_structure": "a guess, made by putting other elements into another crystal's structure, and relaxing or resizing it with learned potentials"}, "ground_state": {"method": "r²SCAN", "program": "our DFT code", "energy_above_hull_meV_per_atom": 37, "magnetic_order": "none"}, "notes_on_the_results": {"notes": ["Part of Y 4d lies far down, among the s bands, which pull its lower mark down to −12.5 eV, and can pull its centre too, which comes out at −4.81 eV, so neither is given as a value.", "Within 1.5 eV of the Fermi level the density of states, per eV and atom and averaged over about 0.1 eV, is highest (0.43) at the upper end of that range. Unaveraged, it is under 0.002, as in a gap or a very light band, from about −1.88 to −1.23 eV.", "The remaining notes are on the crystal's structure and ground state.", "Another structure of this formula, one built by analogy with a form of Y₃Se₂S₂, in space group C2/m, lies 37 meV per atom below the crystal."]}, "run_times": {"this_property": ["Our DFT code, r²SCAN single point with density of states (7 atoms, 7×7×7 k-mesh, 14×14×14 k-mesh for the density of states): 15 s on 16 vCPUs (Intel Xeon)."]}}